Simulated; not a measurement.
{"material": "Fm-3m Pt(111) on P6₃mc ZnS(0001)A [4H polytype]", "family": "metals on semiconductors and insulators", "design": {"substrate": "ZnS P6_3mc", "film": "Pt", "fit": 1}, "method": "One abrupt interface between two stoichiometric slabs in vacuum, at 0 K, with the film strained to the substrate. Indices are on the axes of each space group's standard setting. Each crystal was relaxed beforehand in r²SCAN+rVV10 in VASP. The learned potential PET-MAD ranked its faces and endings, and with D3 chose the arrangement, and but for magnetic metals and some other magnets set the film's thinning and inner displacements and each slab's far face, which DFT holds as they are. r²SCAN+rVV10 in our DFT code (PAW, 480 eV, dipole correction) relaxed up to 6 Å on each side of the interface, and the same atoms of each slab alone, for up to three pairs of endings. The values are those of the pair with the highest work of separation less the cost of its two cuts, which is the potential's less what the bare slabs gain in DFT. Band edges are those of the unstrained bulk crystals in HSE06, plus any spin–orbit shift from r²SCAN in VASP, lined up by the atoms' potentials in each slab's middle, and followed to the interface along any field there.", "check_against_measurements": {"summary": "The barriers were compared with published measurements on 249 pairs, whatever face was measured and with a pair's two barriers related by its measured gap, and were 0.45 eV off for electrons and 0.53 for holes (root mean square), with the largest misses on wide gaps. Their differences between two substrates under one metal beat predicting none, though for electrons only narrowly without the gaps of over 5 eV, but those between two metals on one substrate didn't: they were 0.44 eV off against 0.38, though 70% of those measured at 0.2 eV or more had the right sign. The works were compared with those of 62 pairs, mostly from liquid drops on ceramics or glass and then raised by 28% (the median by which the solid metals' calculated surface energies exceed their liquids' measured surface tensions), and were 0.76 J/m² too high on average, most of all on nitrides, SiC and diamond, and their differences were worse than predicting none (1.04 against 0.54 J/m²). The dipole is unchecked. Where two metals' barriers were calculated to differ by 0.65 eV or more, the measured difference was typically a third of that, so a ranking of metals is the calculation's, and may not hold in real contacts. The 25 electron barriers that were calculated at 0.6 eV or less, with 1.5 eV or more for holes, were 0.5 eV too low on average. About a fifth of the library was added after this comparison: most of its magnets, ordered alloys and semimetals, every crystal of over 24 atoms, and those with Pr, Nd or a noble gas. Eleven electron barriers with those metals, seven of them Cr's, were then 0.77 eV off, or 0.43 without Cr on BN, which was 2.2 eV too low. Three more were stopped unfinished.", "properties": {"electron barrier": {"bar": "missed, with an error in a change of substrate of 0.63 eV, against a bar of 0.40 and 1.31 for predicting no change", "least_change_taken_as_resolved": "0.65 eV"}, "hole barrier": {"bar": "missed, with an error in a change of substrate of 0.80 eV, against a bar of 0.40 and 1.71 for predicting no change", "least_change_taken_as_resolved": "0.8 eV"}}, "failed": {"a barrier's change between two metals on one substrate": "an error of 0.44 eV, against a bar of 0.40 and 0.38 for predicting no change", "work of separation": "an error in a change of 1.04 J/m², against a bar of 0.45 and 0.54 for predicting no change"}}, "warnings": ["Nothing tests how far the two crystals would react in time, or whether this interface could be grown. Other faces, endings or oxygen contents can give very different values."], "caution": "Some of these results are doubtful; see the notes after them.", "substrate": {"formula": "ZnS", "space_group": "P6_3mc", "lattice_lengths_A": [3.796, 3.796, 12.425], "face": "(0001)A", "cells_in_the_ending": 4, "outer_planes_before_relaxing": "S, Zn₄ at 2.3 Å", "on_the_relaxed_bare_face": "each element's outermost atom lies at a depth of 0.0 Å for S and 1.4 Å for Zn", "hse06_gap_eV": 3.44, "r2scan_rvv10_gap_without_spin_orbit_coupling_eV": 2.73, "spin_orbit_coupling_included": true, "bare_ionisation_energy_eV": 6.93, "bare_electron_affinity_eV": 3.49}, "film": {"formula": "Pt", "space_group": "Fm-3m", "lattice_lengths_A": [3.935, 3.935, 3.935], "face": "(111)", "cells_in_the_ending": 1, "outer_planes_before_relaxing": "Pt, Pt at 2.3 Å", "note": "The lattice lengths are the unstrained crystal's, and the bare levels the strained film's.", "bare_work_function_eV": 5.75}, "fit": "7 cells of Pt(111) on 4 of ZnS(0001)A, with [12-3] along [11-20], in 49.9 Å² and 106 atoms; the film is strained by +3.1% and +3.1% in the plane and −3.7% along its normal", "values": {"electron_barrier_eV": 2.3, "hole_barrier_eV": 1.14, "work_of_separation_J_per_m2": 2.24, "shortest_distance_across_A": 2.2, "interface_dipole_eV": -0.04}, "standard_errors": {"electron_barrier_eV": 0.02, "hole_barrier_eV": 0.02, "interface_dipole_eV": 0.01, "shortest_distance_across_A": 0.01}, "definitions": {"electron_barrier_eV": "The substrate's conduction edge less the Fermi level.", "hole_barrier_eV": "The Fermi level less the substrate's valence edge.", "work_of_separation_J_per_m2": "The energy to part the interface into two relaxed slabs, with the film still strained.", "shortest_distance_across_A": "The shortest distance between an atom of the substrate and one of the film.", "interface_dipole_eV": "How far joining raises the film's levels against the substrate's, from where a common vacuum level puts them.", "standard_errors": "Rough allowances for tied endings, a field in a slab, charge in r²SCAN's bands or a semimetal's gap on the k-mesh. They aren't statistical, and leave out the method's own error."}, "search": ["the learned potential PET-MAD, with D3's dispersion, relaxed 32 placings of 2 pairs of endings, and has a work of separation of 2.11 J/m² for this one", "ZnS(0001)A is made neutral by a partly filled outer plane, and ends, before relaxing and in 4 cells of its face, in S, Zn₄ at 2.3 Å", "this ZnS is the 4H polytype, with four planes of anions to a repeat"], "other_endings": ["in the same DFT with ZnS ending in another arrangement of the same planes, which ranks 0.05 J/m² behind: electron barrier 2.26 eV, hole barrier 1.18 eV, dipole −0.03 eV and work of separation 2.24 J/m², with a bare ionisation energy of 6.96 eV for ZnS and Pt–S nearest across (its joined cell's furthest atom, of S, moved 2.32 Å; less sure, for a rearranged joined cell and a rearranged bare slab)", "another pair of endings ties with the first, in this ranking or in the potential's alone, so its values could have come first"], "bonding": "shortest distance across 2.20 Å (Pt–S, the film's atom first); contacts within 1.17 times their covalent radii and 0.7 Å of both atoms' shortest: Pt–S 6.0 per nm² at 2.20 Å, Pt–Zn 10.0 per nm² at 2.57–2.99 Å", "structure": {"cell_A": [[7.592, 0.0, 0.0], [-3.796, 6.575, 0.0], [0.0, 0.0, 50.4]], "symbols": "S S S Zn Zn Zn Zn S S S S Zn Zn Zn Zn S S S S Zn Zn Zn Zn S S S S Zn Zn Zn Zn S S S S Zn Zn Zn Zn S S S S Zn Zn Zn Zn S S S S Zn Zn Zn Zn S S S S Zn Zn Zn Zn S Pt Pt Pt Pt Pt Pt Pt Pt Pt Pt Pt Pt Pt Pt Pt Pt Pt Pt Pt Pt Pt Pt Pt Pt Pt Pt Pt Pt Pt Pt Pt Pt Pt Pt Pt Pt Pt Pt Pt Pt Pt Pt", "substrate_atoms": 64, "positions_from_the_learned_potential_A": [[1.86, 5.5, 7.09], [3.79, 2.16, 7.09], [-1.86, 5.51, 7.09], [3.79, 6.14, 8.03], [5.31, 3.52, 8.03], [3.8, 0.01, 7.97], [2.28, 3.52, 8.03], [-0.0, 0.02, 10.29], [-1.89, 3.28, 10.29], [3.8, 0.0, 10.32], [1.88, 3.28, 10.29], [5.68, 1.09, 11.07], [3.79, 4.39, 11.09], [1.91, 1.09, 11.07], [-0.0, 4.41, 11.07], [5.69, 1.1, 13.41], [3.8, 4.38, 13.41], [1.9, 1.1, 13.41], [0.0, 4.38, 13.41], [0.0, 0.0, 14.19], [-1.9, 3.29, 14.19], [0.0, 6.57, 14.19], [1.9, 3.29, 14.19], [0.0, 0.0, 16.51], [-1.9, 3.29, 16.51], [0.0, 6.57, 16.51], [1.9, 3.29, 16.51], [1.9, 5.48, 17.29], [3.8, 2.19, 17.29], [-1.9, 5.48, 17.29], [0.0, 2.19, 17.29], [1.9, 5.48, 19.62], [3.8, 2.19, 19.62], [-1.9, 5.48, 19.62], [0.0, 2.19, 19.62], [0.0, 0.0, 20.4], [-1.9, 3.29, 20.4], [0.0, 6.57, 20.4], [1.9, 3.29, 20.4], [0.0, 0.0, 22.72], [-1.9, 3.29, 22.72], [0.0, 6.57, 22.72], [1.9, 3.29, 22.72], [5.69, 1.1, 23.5], [3.8, 4.38, 23.5], [1.9, 1.1, 23.5], [0.0, 4.38, 23.5], [5.69, 1.09, 25.83], [3.8, 4.38, 25.77], [1.92, 1.1, 25.84], [-0.01, 4.39, 25.84], [3.8, 6.54, 26.56], [5.66, 3.29, 26.6], [3.8, 0.0, 26.69], [1.92, 3.32, 26.58], [3.83, 6.48, 28.85], [5.6, 3.27, 28.91], [0.01, 6.57, 29.04], [1.95, 3.4, 28.89], [1.93, 5.58, 29.99], [3.67, 2.17, 29.96], [-1.85, 5.42, 29.86], [0.02, 2.2, 29.06], [0.17, 2.03, 31.36], [5.05, 1.1, 43.31], [1.8, 6.1, 41.11], [4.51, 2.66, 38.94], [5.07, 1.07, 36.78], [1.76, 6.03, 34.6], [6.51, 0.51, 32.35], [2.88, 2.97, 43.31], [3.42, 1.41, 41.11], [2.34, 4.53, 38.94], [2.89, 2.97, 36.77], [3.49, 1.41, 34.6], [4.6, 2.7, 32.33], [2.34, 0.16, 43.31], [-0.92, 5.16, 41.11], [1.79, 1.72, 38.94], [2.34, 0.19, 36.79], [-0.96, 5.23, 34.62], [0.18, 6.38, 32.29], [0.71, 4.85, 43.31], [1.25, 3.28, 41.11], [0.17, 6.41, 38.94], [0.69, 4.83, 36.79], [1.25, 3.26, 34.59], [2.34, 4.42, 32.31], [0.17, 2.03, 43.31], [0.71, 0.47, 41.11], [-0.37, 3.6, 38.94], [0.17, 2.03, 36.78], [0.71, 0.49, 34.58], [2.11, 1.66, 32.33], [3.42, 5.79, 43.31], [3.96, 4.22, 41.11], [6.68, 0.78, 38.94], [3.42, 5.78, 36.77], [3.97, 4.22, 34.58], [-2.6, 5.52, 32.31], [-2.0, 3.91, 43.31], [6.13, 2.34, 41.11], [-2.54, 5.47, 38.94], [-2.01, 3.91, 36.77], [6.16, 2.32, 34.59], [-0.48, 3.84, 32.42]], "relaxed_positions_A": [[1.86, 5.5, 7.09], [3.79, 2.16, 7.09], [-1.86, 5.51, 7.09], [3.79, 6.14, 8.03], [5.31, 3.52, 8.03], [3.8, 0.01, 7.97], [2.28, 3.52, 8.03], [-0.0, 0.02, 10.29], [-1.89, 3.28, 10.29], [3.8, 0.0, 10.32], [1.88, 3.28, 10.29], [5.68, 1.09, 11.07], [3.79, 4.39, 11.09], [1.91, 1.09, 11.07], [-0.0, 4.41, 11.07], [5.69, 1.1, 13.41], [3.8, 4.38, 13.41], [1.9, 1.1, 13.41], [0.0, 4.38, 13.41], [0.0, 0.0, 14.19], [-1.9, 3.29, 14.19], [0.0, 6.57, 14.19], [1.9, 3.29, 14.19], [0.0, 0.0, 16.51], [-1.9, 3.29, 16.51], [0.0, 6.57, 16.51], [1.9, 3.29, 16.51], [1.9, 5.48, 17.29], [3.8, 2.19, 17.29], [-1.9, 5.48, 17.29], [0.0, 2.19, 17.29], [1.9, 5.48, 19.62], [3.8, 2.19, 19.62], [-1.9, 5.48, 19.62], [0.0, 2.19, 19.62], [0.0, 0.0, 20.4], [-1.9, 3.29, 20.4], [0.0, 6.57, 20.4], [1.9, 3.29, 20.4], [0.0, 0.0, 22.72], [-1.9, 3.29, 22.72], [0.0, 6.57, 22.72], [1.9, 3.29, 22.72], [5.69, 1.1, 23.5], [3.8, 4.38, 23.5], [1.9, 1.1, 23.5], [0.0, 4.38, 23.5], [5.68, 1.09, 25.84], [3.8, 4.38, 25.78], [1.92, 1.1, 25.85], [-0.01, 4.4, 25.85], [3.8, 6.54, 26.55], [5.66, 3.29, 26.6], [3.8, -0.0, 26.7], [1.92, 3.32, 26.58], [3.81, 6.48, 28.85], [5.59, 3.27, 28.91], [-0.0, 6.58, 29.06], [1.95, 3.4, 28.89], [1.92, 5.58, 30.02], [3.67, 2.18, 29.98], [-1.88, 5.43, 29.86], [0.01, 2.2, 29.05], [0.17, 2.03, 31.35], [5.05, 1.09, 43.3], [1.8, 6.1, 41.1], [4.51, 2.65, 38.94], [5.08, 1.07, 36.79], [1.78, 6.01, 34.62], [6.53, 0.53, 32.37], [2.88, 2.97, 43.3], [3.43, 1.4, 41.1], [2.34, 4.53, 38.94], [2.89, 2.96, 36.78], [3.5, 1.4, 34.62], [4.6, 2.68, 32.35], [2.34, 0.15, 43.3], [-0.91, 5.16, 41.1], [1.8, 1.71, 38.94], [2.34, 0.19, 36.79], [-0.96, 5.22, 34.64], [0.19, 6.38, 32.33], [0.72, 4.85, 43.3], [1.26, 3.28, 41.1], [0.17, 6.41, 38.94], [0.69, 4.83, 36.8], [1.25, 3.25, 34.59], [2.36, 4.43, 32.34], [0.17, 2.03, 43.3], [0.72, 0.46, 41.1], [-0.37, 3.59, 38.94], [0.17, 2.03, 36.79], [0.71, 0.49, 34.58], [2.1, 1.66, 32.34], [3.43, 5.79, 43.3], [3.97, 4.22, 41.1], [6.68, 0.77, 38.94], [3.42, 5.78, 36.77], [3.98, 4.22, 34.6], [-2.57, 5.52, 32.34], [-2.0, 3.91, 43.3], [6.14, 2.34, 41.1], [-2.54, 5.47, 38.94], [-2.0, 3.91, 36.78], [6.16, 2.31, 34.6], [-0.48, 3.83, 32.43]], "largest_force_eV_per_A": 0.025}, "notes_on_the_results": {"known_limit": "Against measurements of liquid metals on crystals with a gap, this method's works of separation did worse than predicting no change. They are those of ideal, clean faces, and can be many times the measured ones, above all on diamond, SiC and nitrides. ", "warnings": ["ZnS's bare levels, and so the dipole, are those of its partly filled plane, and may be far from a real surface's. So may the line-up, where the crystals hardly bond.", "Alone, the slab of ZnS has rearranged, moving an atom of S by 2.3 Å. Its bare levels are that slab's, and the work is measured against it."]}, "run_times": ["structure search with the learned potential PET-MAD and D3 (106 atoms): 179 s on 16 vCPUs (Intel Xeon).", "r²SCAN+rVV10 potentials and edges of a bulk crystal in our DFT code (8 atoms): 7 s on 16 vCPUs (AMD EPYC).", "HSE06 band edges of a bulk crystal in our DFT code (8 atoms): 20 s on 16 vCPUs (Intel Xeon).", "r²SCAN+rVV10 relaxation of a slab in our DFT code, 5 runs (42 to 106 atoms): 62 to 563 s each on 16 vCPUs (AMD EPYC).", "r²SCAN+rVV10 single point of a slab in our DFT code, 2 runs (106 atoms): 156 to 158 s each on 60 vCPUs (AMD EPYC).", "r²SCAN+rVV10 single point of a slab in our DFT code, 3 runs (42 to 64 atoms): 63 to 118 s each on 16 vCPUs (AMD EPYC, Intel Xeon)."]}